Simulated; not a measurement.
{"series": "Wet etching by OH⁻, with 3 further water molecules: SiF₃ bound to a larger piece of Si or SiGe", "what_changes": "the group that leaves", "about": "These values are gathered from the members' own records, and the series may have further members that aren't given here. A pair of members is compared in the methods that have both. The methods disagree on it if two put it in opposite orders, each by more than any stated margin, and it's otherwise too close to tell if one is within that margin. Signs are counted likewise. A percentage is null where the mean size is within the margin. Agreement between methods doesn't show that they're right.", "quantities": [{"quantity": "the free-energy barrier at 25 °C, in kJ/mol, as the largest rise from the separate reactants, their complex or an intermediate", "methods_and_checks": ["Each cluster is a free molecule, whose name gives the bond that breaks after a dash, or as atoms 1 and 2 of its SMILES, and one step's rate isn't a film's etch rate. The functionals' values are def2-TZVPD single points by PySCF 2.15.1, in SMD water unless another continuum is named, on B3LYP-D4's structures, which a learned potential proposed, and with B3LYP-D4's vibrations. Any CCSD(T) is Psi4 1.11's DLPNO, with MP2's correction to the basis limit and ωB97M-V's solvation. The separate reactants are the cluster alone, and the etchant with its waters, each at 1 mol/L but for water, which is pure. Every method's barrier is along the path whose top is the lowest found by ωB97M-V, though it may start from a minimum beside that path, and every method's highest free energy is on that same path, which needn't be the lowest by the other methods. These calculations missed their check against measurements. ωB97M-V's barriers are 13 kJ/mol (17%) off on average for molecules in water, and order 49 of 53 clearly different pairs rightly, but its differences are about as far off as the measured ones are large. Against films' etch rates it's 27 kJ/mol (30%) off for Si, Ge and their compounds, and 44 (54%) too low for metals' oxides. It orders only 24 of 35 clear pairs of films rightly, and wrongly makes nitride faster than silica in dilute HF, and Ge slower than Si in H₂O₂.", "Water's own path also runs in such a bath, so a barrier above water's doesn't mean that this etchant slows the step."], "members": [{"member": "SiF₃–SiH₃", "note": "Associative.", "ωB97M-V": 72.4, "PBE0-D3(BJ)": 71.6, "r²SCAN-D4": 68.3, "LC-ωPBE-D3(BJ)": 91.6, "CCSD(T)": 76.0, "ωB97M-V in C-PCM": 67.6}, {"member": "SiF₃–SiH₂SiH₃", "note": "Associative.", "ωB97M-V": 61.6, "PBE0-D3(BJ)": 62.4, "r²SCAN-D4": 59.4, "LC-ωPBE-D3(BJ)": 81.5, "CCSD(T)": 63.6, "ωB97M-V in C-PCM": 59.6}, {"member": "SiF₃–SiH(SiH₃)₂", "note": "Associative.", "ωB97M-V": 53.2, "PBE0-D3(BJ)": 51.4, "r²SCAN-D4": 49.5, "LC-ωPBE-D3(BJ)": 70.9, "ωB97M-V in C-PCM": 54.8}, {"member": "SiF₃–Si(SiH₃)₃", "note": "Associative.", "ωB97M-V": 45.8, "PBE0-D3(BJ)": 38.8, "r²SCAN-D4": 34.8, "LC-ωPBE-D3(BJ)": 57.9, "ωB97M-V in C-PCM": 43.9}, {"member": "SiF₃–Si(SiH₃)₂GeH₃", "note": "Associative.", "ωB97M-V": 46.2, "ωB97M-V in C-PCM": 48.8}, {"member": "SiF₃–Si(SiH₃)(GeH₃)₂", "note": "Associative.", "ωB97M-V": 49.3, "PBE0-D3(BJ)": 42.9, "r²SCAN-D4": 40.6, "LC-ωPBE-D3(BJ)": 65.5, "ωB97M-V in C-PCM": 46.0}, {"member": "SiF₃–Si(GeH₃)₃", "note": "Associative.", "ωB97M-V": 49.0, "ωB97M-V in C-PCM": 49.7}, {"member": "SiF₃–Ge(SiH₃)₃", "note": "Associative. Its record lists a doubt.", "ωB97M-V": 33.6, "PBE0-D3(BJ)": 38.2, "r²SCAN-D4": 33.2, "LC-ωPBE-D3(BJ)": 46.1, "ωB97M-V in C-PCM": 38.6}, {"member": "SiF₃–Ge(GeH₃)₃", "note": "Associative. Its record lists a doubt.", "ωB97M-V": 37.4, "PBE0-D3(BJ)": 41.0, "r²SCAN-D4": 36.0, "LC-ωPBE-D3(BJ)": 49.5, "ωB97M-V in C-PCM": 45.7}]}, {"quantity": "the path's highest free energy above the separate reactants at 25 °C, in kJ/mol", "methods_and_checks": ["Each cluster is a free molecule, whose name gives the bond that breaks after a dash, or as atoms 1 and 2 of its SMILES, and one step's rate isn't a film's etch rate. The functionals' values are def2-TZVPD single points by PySCF 2.15.1, in SMD water unless another continuum is named, on B3LYP-D4's structures, which a learned potential proposed, and with B3LYP-D4's vibrations. Any CCSD(T) is Psi4 1.11's DLPNO, with MP2's correction to the basis limit and ωB97M-V's solvation. The separate reactants are the cluster alone, and the etchant with its waters, each at 1 mol/L but for water, which is pure. Every method's barrier is along the path whose top is the lowest found by ωB97M-V, though it may start from a minimum beside that path, and every method's highest free energy is on that same path, which needn't be the lowest by the other methods. These calculations missed their check against measurements. ωB97M-V's barriers are 13 kJ/mol (17%) off on average for molecules in water, and order 49 of 53 clearly different pairs rightly, but its differences are about as far off as the measured ones are large. Against films' etch rates it's 27 kJ/mol (30%) off for Si, Ge and their compounds, and 44 (54%) too low for metals' oxides. It orders only 24 of 35 clear pairs of films rightly, and wrongly makes nitride faster than silica in dilute HF, and Ge slower than Si in H₂O₂.", "Water's own path also runs in such a bath, so a barrier above water's doesn't mean that this etchant slows the step."], "members": [{"member": "SiF₃–SiH₃", "ωB97M-V": 41.1, "PBE0-D3(BJ)": 43.8, "r²SCAN-D4": 37.4, "LC-ωPBE-D3(BJ)": 45.7, "CCSD(T)": 45.8, "ωB97M-V in C-PCM": 44.5}, {"member": "SiF₃–SiH₂SiH₃", "ωB97M-V": 42.5, "PBE0-D3(BJ)": 47.4, "r²SCAN-D4": 40.4, "CCSD(T)": 49.4, "ωB97M-V in C-PCM": 43.3}, {"member": "SiF₃–SiH(SiH₃)₂", "ωB97M-V": 30.6, "PBE0-D3(BJ)": 37.2, "r²SCAN-D4": 30.4, "LC-ωPBE-D3(BJ)": 35.6, "ωB97M-V in C-PCM": 35.6}, {"member": "SiF₃–Si(SiH₃)₃", "ωB97M-V": 32.6, "PBE0-D3(BJ)": 38.8, "r²SCAN-D4": 33.1, "LC-ωPBE-D3(BJ)": 37.9, "ωB97M-V in C-PCM": 36.7}, {"member": "SiF₃–Si(SiH₃)₂GeH₃", "ωB97M-V": 37.0, "PBE0-D3(BJ)": 41.8, "r²SCAN-D4": 36.2, "LC-ωPBE-D3(BJ)": 41.6, "ωB97M-V in C-PCM": 46.2}, {"member": "SiF₃–Si(SiH₃)(GeH₃)₂", "ωB97M-V": 35.9, "PBE0-D3(BJ)": 40.3, "r²SCAN-D4": 34.9, "LC-ωPBE-D3(BJ)": 40.2, "ωB97M-V in C-PCM": 44.5}, {"member": "SiF₃–Si(GeH₃)₃", "ωB97M-V": 40.6, "PBE0-D3(BJ)": 44.0, "r²SCAN-D4": 34.3, "LC-ωPBE-D3(BJ)": 44.7, "ωB97M-V in C-PCM": 39.7}, {"member": "SiF₃–Ge(SiH₃)₃", "ωB97M-V": 33.6, "PBE0-D3(BJ)": 38.2, "r²SCAN-D4": 33.2, "LC-ωPBE-D3(BJ)": 38.2, "ωB97M-V in C-PCM": 38.6}, {"member": "SiF₃–Ge(GeH₃)₃", "ωB97M-V": 37.4, "PBE0-D3(BJ)": 41.0, "r²SCAN-D4": 36.0, "LC-ωPBE-D3(BJ)": 40.8, "ωB97M-V in C-PCM": 45.7}]}]}